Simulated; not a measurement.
{"series": "Mg clusters on bare TiN(100)", "what_changes": "the number of atoms", "about": "These values are gathered from the members' own records, and the series may have further members that aren't given here. A pair of members is compared in the methods that have both. The methods disagree on it if two put it in opposite orders, each by more than any stated margin, and it's otherwise too close to tell if one is within that margin. Signs are counted likewise. A percentage is null where the mean size is within the margin. Agreement between methods doesn't show that they're right.", "quantities": [{"quantity": "binding of the last atom, against a lone adatom, in eV", "methods_and_checks": ["Slab DFT in our DFT code, on the lowest flat and heaped clusters that a search with learned potentials and DFT found. Each semilocal method relaxed those, and any hybrid's or VASP's values are single points. A positive binding is a gain. One that breaks or much stretches a bond of the slab counts as reacted, and is used only where no other was found, or where most clusters react. A cluster is heaped if an atom sits on top of others, or stands over 1.2 Å above one and clearly further from the slab, so an upright one counts. Any other is called flat, and can be tilted, puckered or even three-dimensional. Either may be a saddle. This method missed our own marks against measurements. In r²SCAN+rVV10, dimers' binding on metals had a median error of 47% (0.09 eV; always guessing the measured median gives 34%), too strong in 6 of 14, with the right sign in 10 of 11 changes over 0.1 eV. Lone atoms' binding, nearly all on metals, had a median error of 26% (0.53 eV; always guessing the measured median gives 15%), too strong in 21 of 26, with the right sign in 48 of 62 changes over 0.1 eV. Whether the flat cluster of six is the lower gave the observed wetting in 50 of 59 pairs, and wrongly said 'wets' in 9 and 'does not wet' in 0, while guessing that metals alone are wetted gets 50. No nitride, silica or passivated face was among these. The search can miss a form's lowest cluster, and the slab, its mesh or a sheet's cell can be too small. A search of twice the effort from another seed, on 25 random pairs whose surface mostly stays intact, ended over 0.1 eV lower for 8 of 129 structures and as much higher for 1 (by at most 1.2 eV, or 11% of that one's binding against free atoms). It found 6 forms that the first hadn't, and missed 3. With a denser mesh (and a metal one layer thicker) or a wider sheet, the binding per atom of 12 clusters of four against free atoms moved by at most 0.09 eV (2%). Heaped less flat moved by at most 0.11 eV (10% of its mean size), but for one case whose new search missed the lowest heap, by 2.0 eV."], "members": [{"member": "2 atoms", "r²SCAN+rVV10": 0.59, "RPBE": 0.48, "PBEsol": 0.56}, {"member": "3 atoms", "r²SCAN+rVV10": 0.78, "RPBE": 0.68, "PBEsol": 0.78}, {"member": "4 atoms", "note": "Its own record lists doubts.", "r²SCAN+rVV10": 1.12, "RPBE": 1.0, "PBEsol": 1.12}, {"member": "5 atoms", "note": "Its own record lists doubts.", "r²SCAN+rVV10": 0.64, "RPBE": 0.56, "PBEsol": 0.63}, {"member": "6 atoms", "note": "Its own record lists doubts.", "r²SCAN+rVV10": 0.76, "RPBE": 0.64, "PBEsol": 0.74}], "agreement": {"margin": 0.05, "all methods": {"on_each_member's_sign": {"agree": 5, "disagree": 0}, "on_each_pair's_order": {"agree": 8, "disagree": 0, "too_close_to_tell": 2}}, "RPBE against r²SCAN+rVV10": {"on_each_member's_sign": {"agree": 5, "disagree": 0}, "on_each_pair's_order": {"agree": 8, "disagree": 0, "too_close_to_tell": 2}, "mean_difference": -0.106, "mean_absolute_difference_as_percent_of_the_mean_size": 13.6, "mean_absolute_difference_in_changes_between_members_as_percent_of_their_mean_size": 8.3}, "PBEsol against r²SCAN+rVV10": {"on_each_member's_sign": {"agree": 5, "disagree": 0}, "on_each_pair's_order": {"agree": 8, "disagree": 0, "too_close_to_tell": 2}, "mean_difference": -0.012, "mean_absolute_difference_as_percent_of_the_mean_size": 1.5, "mean_absolute_difference_in_changes_between_members_as_percent_of_their_mean_size": 6.7}}}, {"quantity": "energy per atom over the bulk metal, in eV", "methods_and_checks": ["Slab DFT in our DFT code, on the lowest flat and heaped clusters that a search with learned potentials and DFT found. Each semilocal method relaxed those, and any hybrid's or VASP's values are single points. A positive binding is a gain. One that breaks or much stretches a bond of the slab counts as reacted, and is used only where no other was found, or where most clusters react. A cluster is heaped if an atom sits on top of others, or stands over 1.2 Å above one and clearly further from the slab, so an upright one counts. Any other is called flat, and can be tilted, puckered or even three-dimensional. Either may be a saddle. This method missed our own marks against measurements. In r²SCAN+rVV10, dimers' binding on metals had a median error of 47% (0.09 eV; always guessing the measured median gives 34%), too strong in 6 of 14, with the right sign in 10 of 11 changes over 0.1 eV. Lone atoms' binding, nearly all on metals, had a median error of 26% (0.53 eV; always guessing the measured median gives 15%), too strong in 21 of 26, with the right sign in 48 of 62 changes over 0.1 eV. Whether the flat cluster of six is the lower gave the observed wetting in 50 of 59 pairs, and wrongly said 'wets' in 9 and 'does not wet' in 0, while guessing that metals alone are wetted gets 50. No nitride, silica or passivated face was among these. The search can miss a form's lowest cluster, and the slab, its mesh or a sheet's cell can be too small. A search of twice the effort from another seed, on 25 random pairs whose surface mostly stays intact, ended over 0.1 eV lower for 8 of 129 structures and as much higher for 1 (by at most 1.2 eV, or 11% of that one's binding against free atoms). It found 6 forms that the first hadn't, and missed 3. With a denser mesh (and a metal one layer thicker) or a wider sheet, the binding per atom of 12 clusters of four against free atoms moved by at most 0.09 eV (2%). Heaped less flat moved by at most 0.11 eV (10% of its mean size), but for one case whose new search missed the lowest heap, by 2.0 eV."], "members": [{"member": "2 atoms", "r²SCAN+rVV10": 0.69, "RPBE": 0.85, "PBEsol": 0.72}, {"member": "3 atoms", "r²SCAN+rVV10": 0.53, "RPBE": 0.71, "PBEsol": 0.55}, {"member": "4 atoms", "note": "Its own record lists doubts.", "r²SCAN+rVV10": 0.36, "RPBE": 0.55, "PBEsol": 0.38}, {"member": "5 atoms", "note": "Its own record lists doubts.", "r²SCAN+rVV10": 0.36, "RPBE": 0.55, "PBEsol": 0.38}, {"member": "6 atoms", "note": "Its own record lists doubts.", "r²SCAN+rVV10": 0.34, "RPBE": 0.53, "PBEsol": 0.36}], "agreement": {"margin": 0.04, "all methods": {"on_each_member's_sign": {"agree": 5, "disagree": 0}, "on_each_pair's_order": {"agree": 7, "disagree": 0, "too_close_to_tell": 3}}, "RPBE against r²SCAN+rVV10": {"on_each_member's_sign": {"agree": 5, "disagree": 0}, "on_each_pair's_order": {"agree": 7, "disagree": 0, "too_close_to_tell": 3}, "mean_difference": 0.182, "mean_absolute_difference_as_percent_of_the_mean_size": 39.9, "mean_absolute_difference_in_changes_between_members_as_percent_of_their_mean_size": 8.0}, "PBEsol against r²SCAN+rVV10": {"on_each_member's_sign": {"agree": 5, "disagree": 0}, "on_each_pair's_order": {"agree": 7, "disagree": 0, "too_close_to_tell": 3}, "mean_difference": 0.022, "mean_absolute_difference_as_percent_of_the_mean_size": 4.8, "mean_absolute_difference_in_changes_between_members_as_percent_of_their_mean_size": 2.3}}}, {"quantity": "heaped less flat, for the whole cluster (positive if flat is lower), in eV", "methods_and_checks": ["Slab DFT in our DFT code, on the lowest flat and heaped clusters that a search with learned potentials and DFT found. Each semilocal method relaxed those, and any hybrid's or VASP's values are single points. A positive binding is a gain. One that breaks or much stretches a bond of the slab counts as reacted, and is used only where no other was found, or where most clusters react. A cluster is heaped if an atom sits on top of others, or stands over 1.2 Å above one and clearly further from the slab, so an upright one counts. Any other is called flat, and can be tilted, puckered or even three-dimensional. Either may be a saddle. This method missed our own marks against measurements. In r²SCAN+rVV10, dimers' binding on metals had a median error of 47% (0.09 eV; always guessing the measured median gives 34%), too strong in 6 of 14, with the right sign in 10 of 11 changes over 0.1 eV. Lone atoms' binding, nearly all on metals, had a median error of 26% (0.53 eV; always guessing the measured median gives 15%), too strong in 21 of 26, with the right sign in 48 of 62 changes over 0.1 eV. Whether the flat cluster of six is the lower gave the observed wetting in 50 of 59 pairs, and wrongly said 'wets' in 9 and 'does not wet' in 0, while guessing that metals alone are wetted gets 50. No nitride, silica or passivated face was among these. The search can miss a form's lowest cluster, and the slab, its mesh or a sheet's cell can be too small. A search of twice the effort from another seed, on 25 random pairs whose surface mostly stays intact, ended over 0.1 eV lower for 8 of 129 structures and as much higher for 1 (by at most 1.2 eV, or 11% of that one's binding against free atoms). It found 6 forms that the first hadn't, and missed 3. With a denser mesh (and a metal one layer thicker) or a wider sheet, the binding per atom of 12 clusters of four against free atoms moved by at most 0.09 eV (2%). Heaped less flat moved by at most 0.11 eV (10% of its mean size), but for one case whose new search missed the lowest heap, by 2.0 eV."], "members": [{"member": "5 atoms", "note": "Its own record lists doubts.", "r²SCAN+rVV10": 0.45, "RPBE": 0.08, "PBEsol": 0.35}, {"member": "6 atoms", "note": "Its own record lists doubts.", "r²SCAN+rVV10": 0.59, "RPBE": 0.16, "PBEsol": 0.47}], "agreement": {"margin": 0.05, "all methods": {"on_each_member's_sign": {"agree": 2, "disagree": 0}, "on_each_pair's_order": {"agree": 1, "disagree": 0}}, "RPBE against r²SCAN+rVV10": {"on_each_member's_sign": {"agree": 2, "disagree": 0}, "on_each_pair's_order": {"agree": 1, "disagree": 0}, "mean_difference": -0.4, "mean_absolute_difference_as_percent_of_the_mean_size": 76.9, "mean_absolute_difference_in_changes_between_members_as_percent_of_their_mean_size": 42.9}, "PBEsol against r²SCAN+rVV10": {"on_each_member's_sign": {"agree": 2, "disagree": 0}, "on_each_pair's_order": {"agree": 1, "disagree": 0}, "mean_difference": -0.11, "mean_absolute_difference_as_percent_of_the_mean_size": 21.2, "mean_absolute_difference_in_changes_between_members_as_percent_of_their_mean_size": 14.3}}}]}